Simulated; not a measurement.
{"series": "Local modes of Pt_Si–Li_i in silicon, by charge", "what_changes": "the charge", "about": "These values are gathered from the members' own records, and the series may have further members that aren't given here. A pair of members is compared in the methods that have both. The methods disagree on it if two put it in opposite orders, each by more than any stated margin, and it's otherwise too close to tell if one is within that margin. Signs are counted likewise. A percentage is null where the mean size is within the margin. Agreement between methods doesn't show that they're right.", "quantities": [{"quantity": "the harmonic wavenumber of the highest local vibrational mode of the defect's light atoms and their neighbours, in cm⁻¹", "methods_and_checks": ["Plane-wave PAW DFT in VASP, by finite displacements, in cells of 64 to 224 sites. Each method relaxes the defect itself, on one fixed lattice. A mode counts as local only outside the host's phonon bands, so a defect with none may still vibrate faster than one whose mode lies in a gap between them. Another method's value is for the mode that is highest in r²SCAN, though it may not be that method's own highest. It's r²SCAN's value times their ratio, which may be from a smaller cell or fewer k-points. A small v is a vacancy. For modes of heavier atoms, r²SCAN passed a check against 45 measured lines in semiconductors, with none in an oxide. It found no mode for one. Its harmonic values of the rest were 2.0% off on average and 9% at worst, and its changes between defects in one host were 8% off, with the right sign in 269 of the 270 that were over 3%. HSE06 was about 2% off, and PBEsol and RPBE 3 to 4% too low."], "members": [{"member": "-1", "note": "In r²SCAN it lies 1% above the host's phonon bands. The light atom with the largest share is Li (14%), which is nearest to Pt at 2.45 Å and Si at 2.45 Å. Its spin is undecided.", "r²SCAN": 526.0, "HSE06": 531.0, "PBEsol": 517.0, "RPBE": 525.0}, {"member": "0", "note": "In r²SCAN it lies 1% above the host's phonon bands. The light atom with the largest share is Li (17%), which is nearest to Si at 2.44 Å and Si at 2.44 Å. Its spin is undecided. It's sensitive to the cell's size.", "r²SCAN": 526.0, "PBEsol": 515.0, "RPBE": 522.0}, {"member": "+1", "note": "In r²SCAN no such mode was found. Its spin is undecided."}], "agreement": {"margin": 10.0, "all methods": {"on_each_member's_sign": {"agree": 2, "disagree": 0}, "on_each_pair's_order": {"agree": 0, "disagree": 0, "too_close_to_tell": 1}}, "PBEsol against r²SCAN": {"on_each_member's_sign": {"agree": 2, "disagree": 0}, "on_each_pair's_order": {"agree": 0, "disagree": 0, "too_close_to_tell": 1}, "mean_difference": -10.0, "mean_absolute_difference_as_percent_of_the_mean_size": 1.9, "mean_absolute_difference_in_changes_between_members_as_percent_of_their_mean_size": null}, "RPBE against r²SCAN": {"on_each_member's_sign": {"agree": 2, "disagree": 0}, "on_each_pair's_order": {"agree": 0, "disagree": 0, "too_close_to_tell": 1}, "mean_difference": -2.5, "mean_absolute_difference_as_percent_of_the_mean_size": 0.5, "mean_absolute_difference_in_changes_between_members_as_percent_of_their_mean_size": null}}}]}